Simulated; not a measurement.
{"material": "C222₁ BaNb₂O₆(001) on P4/nmm NdOBr(001)", "family": "junctions of semiconductors and insulators", "design": {"substrate": "NdOBr", "film": "BaNb2O6", "fit": 1}, "method": "One abrupt interface between two stoichiometric slabs in vacuum, at 0 K, with the film strained to the substrate. Indices are on the axes of each space group's standard setting. Each crystal was relaxed beforehand in r²SCAN+rVV10 in VASP. The learned potential PET-MAD ranked its faces and endings, and with D3 chose the arrangement, and but for magnetic metals and some other magnets set the film's thinning and inner displacements and each slab's far face, which DFT holds as they are. r²SCAN+rVV10 in our DFT code (PAW, 480 eV, dipole correction) relaxed up to 6 Å on each side of the interface, and the same atoms of each slab alone, for up to three pairs of endings. The values are those of the pair with the highest work of separation less the cost of its two cuts, which is the potential's less what the bare slabs gain in DFT. Band edges are those of the unstrained bulk crystals in HSE06, plus any spin–orbit shift from r²SCAN in VASP, lined up by the atoms' potentials in each slab's middle, and followed to the interface along any field there.", "check_against_measurements": {"summary": "The valence offsets were compared with published measurements on 103 pairs, whatever face was measured, and the conduction offsets on 40, many of them derived from measured gaps. They were 0.91 and 0.93 eV off (root mean square). Half of the valence offsets were within 0.38 eV, but 19 missed by over 1 eV, and the worst by 3.9 eV. Sorted afterwards, those with a face that is said to be made neutral by a partly filled plane, or with a warning of a field, did no better than predicting no change, and those with a gap of over 6 eV were about 1.2 eV off. The work and the dipole are unchecked. About a fifth of the library was added after this comparison: most of its magnets, ordered alloys and semimetals, every crystal of over 24 atoms, and those with Pr, Nd or a noble gas.", "properties": {"valence offset": {"bar": "missed, with a mean error in a change of 0.92 eV, against a bar of 0.35 and 1.76 for predicting no change", "least_change_taken_as_resolved": "0.95 eV"}, "conduction offset": {"bar": "missed, with a mean error in a change of 0.70 eV, against a bar of 0.35 and 1.42 for predicting no change", "least_change_taken_as_resolved": "0.95 eV"}}}, "warnings": ["The 4f electrons of Nd are held in the core, as for a trivalent atom, by pslibrary's PAW files with an added f projector that was set by agreement with VASP.", "In real NdOBr, 4f levels can lie inside this gap, which may then be narrower by half an eV or more, and neither code has them.", "Only those faces of BaNb₂O₆ that have small cells were tried, so it may have one of lower energy.", "Nothing tests how far the two crystals would react in time, or whether this interface could be grown. Other faces, endings or oxygen contents can give very different values."], "caution": "Some of these results are doubtful; see the notes after them.", "substrate": {"formula": "NdOBr", "space_group": "P4/nmm", "lattice_lengths_A": [4.047, 4.047, 7.501], "face": "(001)", "cells_in_the_ending": 1, "outer_planes_before_relaxing": "Br, Nd at 1.5 Å, O₂ at 2.7 Å", "on_the_relaxed_bare_face": "each element's outermost atom lies at a depth of 0.0 Å for Br, 1.6 Å for Nd and 2.8 Å for O", "hse06_gap_eV": 5.5, "r2scan_rvv10_gap_without_spin_orbit_coupling_eV": 4.92, "spin_orbit_coupling_included": true, "bare_ionisation_energy_eV": 7.71, "bare_electron_affinity_eV": 2.22}, "film": {"formula": "BaNb2O6", "space_group": "C222_1", "lattice_lengths_A": [7.748, 12.237, 10.291], "face": "(001)", "cells_in_the_ending": 1, "outer_planes_before_relaxing": "O₃, Nb₂ at 0.4 Å, O at 0.9 Å, O₂ at 1.2 Å", "on_the_relaxed_bare_face": "each element's outermost atom lies at a depth of 0.0 Å for O, 0.5 Å for Nb and 3.9 Å for Ba", "note": "The lattice lengths are the unstrained crystal's, and the bare levels the strained film's.", "hse06_gap_eV": 4.34, "r2scan_rvv10_gap_without_spin_orbit_coupling_eV": 3.36, "spin_orbit_coupling_included": true, "bare_ionisation_energy_eV": 7.83, "bare_electron_affinity_eV": 3.49}, "fit": "2 cells of BaNb₂O₆(001) on 6 of NdOBr(001), with [100] along [100], in 98.3 Å² and 252 atoms; the film is strained by +4.5% and −0.8% in the plane and −0.4% along its normal", "values": {"valence_offset_eV": 0.65, "conduction_offset_eV": -0.5, "work_of_separation_J_per_m2": 0.34, "shortest_distance_across_A": 2.9, "interface_dipole_eV": 0.77, "alignment": "straddling (type I), with the lower conduction edge in BaNb₂O₆ and the higher valence edge in BaNb₂O₆"}, "standard_errors": {}, "definitions": {"valence_offset_eV": "The film's valence edge less the substrate's.", "conduction_offset_eV": "The film's conduction edge less the substrate's.", "work_of_separation_J_per_m2": "The energy to part the interface into two relaxed slabs, with the film still strained.", "shortest_distance_across_A": "The shortest distance between an atom of the substrate and one of the film.", "interface_dipole_eV": "How far joining raises the film's levels against the substrate's, from where a common vacuum level puts them."}, "search": ["the learned potential PET-MAD, with D3's dispersion, relaxed 30 placings of 3 pairs of endings, and has a work of separation of 0.43 J/m² for this one", "NdOBr ends, before relaxing and in one cell of its face, in Br, Nd at 1.5 Å, O₂ at 2.7 Å", "BaNb₂O₆ ends, before relaxing and in one cell of its face, in O₃, Nb₂ at 0.4 Å, O at 0.9 Å, O₂ at 1.2 Å", "BaNb₂O₆ is chiral, and the search may have laid it in either hand", "the potential has no spin, and was given La in place of Nd"], "other_endings": ["in the same DFT with BaNb₂O₆ ending in BaO, O₃ at 1.4 Å, Nb₂ at 1.8 Å, O at 2.2 Å (the cut goes through a plane of Ba₂O₂, and leaves it partly filled, with BaO), which ranks 0.07 J/m² behind: valence offset +0.10 eV, conduction offset −1.06 eV, dipole −1.07 eV and work of separation 0.24 J/m², with a bare ionisation energy of 6.55 eV for BaNb₂O₆ and O–Nd nearest across (its joined cell's furthest atom, of O, moved 1.30 Å; less sure, for a field in a slab and a rearranged joined cell)", "in the same DFT with BaNb₂O₆ ending in BaO, O₃ at 1.4 Å, Nb₂ at 1.8 Å, O at 2.2 Å (the cut goes through a plane of Ba₂O₂, and leaves it partly filled, with BaO), which ranks 0.12 J/m² behind: valence offset +0.92 eV, conduction offset −0.24 eV, dipole −0.18 eV and work of separation 0.22 J/m², with a bare ionisation energy of 6.62 eV for BaNb₂O₆ and O–Br nearest across (its joined cell's furthest atom, of O, moved 0.88 Å; less sure, for a field in a slab)"], "bonding": "shortest distance across 2.90 Å (O–Br, the film's atom first); contacts within 1.17 times their covalent radii and 0.7 Å of both atoms' shortest: Nb–Br 4.1 per nm² at 3.03–3.21 Å", "structure": {"cell_A": [[8.094, 0.0, 0.0], [0.0, 12.141, 0.0], [0.0, 0.0, 56.0]], "symbols": "Br Nd O O Nd Br Br Nd O O Nd Br Br Nd O O Nd Br Br Nd O O Nd Br Br Nd O O Nd Br Br Nd O O Nd Br Br Nd O O Nd Br Br Nd O O Nd Br Br Nd O O Nd Br Br Nd O O Nd Br Br Nd O O Nd Br Br Nd O O Nd Br Br Nd O O Nd Br Br Nd O O Nd Br Br Nd O O Nd Br Br Nd O O Nd Br Br Nd O O Nd Br Br Nd O O Nd Br O Ba Ba O O O O Nb Nb O O O O Nb Nb O O O O Ba Ba O O O O Nb Nb O O O O Nb Nb O O O O Ba Ba O O O O Nb Nb O O O O Nb Nb O O O O Ba Ba O O O O Nb Nb O O O O Nb Nb O O O O Ba Ba O O O O Nb Nb O O O O Nb Nb O O O O Ba Ba O O O O Nb Nb O O O O Nb Nb O O O O Ba Ba O O O O Nb Nb O O O O Nb Nb O O O O Ba Ba O O O O Nb Nb O O O O Nb Nb O O O", "substrate_atoms": 108, "positions_from_the_learned_potential_A": [[2.02, 0.0, 6.82], [0.0, 2.02, 8.45], [0.0, 0.0, 9.69], [2.03, 2.02, 9.68], [2.02, 0.0, 10.93], [0.0, 2.02, 12.46], [2.02, 0.0, 14.57], [0.0, 2.02, 16.09], [0.0, 0.0, 17.27], [2.02, 2.02, 17.27], [2.02, 0.0, 18.45], [0.0, 2.02, 19.96], [2.02, 0.0, 22.07], [8.09, 2.05, 23.6], [0.0, 0.01, 24.75], [2.03, 2.06, 24.85], [2.03, 12.1, 25.98], [0.04, 1.86, 27.59], [2.02, 4.05, 6.82], [0.0, 6.07, 8.45], [0.0, 4.05, 9.69], [2.03, 6.07, 9.68], [2.02, 4.05, 10.93], [0.0, 6.07, 12.46], [2.02, 4.05, 14.57], [0.0, 6.07, 16.09], [0.0, 4.05, 17.27], [2.02, 6.07, 17.27], [2.02, 4.05, 18.45], [0.0, 6.07, 19.96], [2.02, 4.05, 22.07], [8.09, 6.06, 23.66], [0.0, 4.06, 24.95], [2.03, 6.06, 24.93], [2.03, 4.04, 26.15], [8.06, 6.17, 27.84], [2.02, 8.1, 6.82], [0.0, 10.12, 8.45], [0.0, 8.1, 9.69], [2.03, 10.12, 9.68], [2.02, 8.1, 10.93], [0.0, 10.12, 12.46], [2.02, 8.09, 14.57], [0.0, 10.12, 16.09], [0.0, 8.09, 17.27], [2.02, 10.12, 17.27], [2.02, 8.09, 18.45], [0.0, 10.12, 19.96], [2.02, 8.09, 22.07], [8.09, 10.1, 23.55], [0.0, 8.08, 24.85], [2.03, 10.09, 24.77], [2.02, 8.13, 26.1], [0.01, 10.21, 27.49], [6.07, 0.0, 6.82], [4.05, 2.02, 8.45], [4.05, 0.0, 9.69], [6.07, 2.02, 9.68], [6.07, 0.0, 10.93], [4.05, 2.02, 12.46], [6.07, 0.0, 14.57], [4.05, 2.02, 16.09], [4.05, 0.0, 17.27], [6.07, 2.02, 17.27], [6.07, 0.0, 18.45], [4.05, 2.02, 19.96], [6.07, 0.0, 22.07], [4.05, 2.05, 23.6], [4.05, 0.01, 24.75], [6.07, 2.06, 24.86], [6.07, 12.11, 25.99], [4.02, 1.85, 27.6], [6.07, 4.05, 6.82], [4.05, 6.07, 8.45], [4.05, 4.05, 9.69], [6.07, 6.07, 9.68], [6.07, 4.05, 10.93], [4.05, 6.07, 12.46], [6.07, 4.05, 14.57], [4.05, 6.07, 16.09], [4.05, 4.05, 17.27], [6.07, 6.07, 17.27], [6.07, 4.05, 18.45], [4.05, 6.07, 19.96], [6.07, 4.05, 22.07], [4.05, 6.06, 23.66], [4.05, 4.06, 24.95], [6.07, 6.06, 24.92], [6.07, 4.04, 26.15], [4.08, 6.18, 27.85], [6.07, 8.1, 6.82], [4.05, 10.12, 8.45], [4.05, 8.1, 9.69], [6.07, 10.12, 9.68], [6.07, 8.1, 10.93], [4.05, 10.12, 12.46], [6.07, 8.09, 14.57], [4.05, 10.12, 16.09], [4.05, 8.09, 17.27], [6.07, 10.12, 17.27], [6.07, 8.09, 18.45], [4.05, 10.12, 19.96], [6.07, 8.09, 22.07], [4.05, 10.1, 23.55], [4.05, 8.08, 24.86], [6.07, 10.1, 24.77], [6.07, 8.14, 26.09], [4.04, 10.2, 27.5], [4.11, 6.52, 49.12], [6.05, 11.06, 48.66], [6.1, 4.78, 48.65], [7.87, 6.6, 49.18], [5.97, 1.52, 47.76], [3.84, 3.35, 47.81], [0.1, 3.29, 47.79], [0.07, 7.49, 47.59], [4.14, 7.41, 47.51], [5.97, 7.21, 47.19], [0.21, 5.72, 46.65], [3.56, 5.73, 46.57], [5.98, 4.22, 46.12], [4.17, 4.02, 45.81], [0.09, 3.98, 45.77], [0.06, 8.21, 45.51], [3.78, 8.18, 45.49], [5.96, 9.93, 45.5], [7.75, 4.82, 44.04], [6.01, 0.58, 44.04], [6.0, 7.31, 44.04], [4.24, 4.82, 44.04], [6.05, 9.9, 42.65], [0.15, 8.19, 42.6], [3.75, 8.24, 42.59], [3.78, 4.02, 42.28], [7.8, 4.1, 42.22], [6.02, 4.29, 41.86], [3.59, 5.77, 41.48], [0.41, 5.76, 41.48], [6.02, 7.21, 41.09], [7.79, 7.44, 40.74], [3.78, 7.52, 40.67], [3.76, 3.29, 40.36], [0.15, 3.34, 40.35], [6.04, 1.6, 40.3], [4.25, 6.71, 38.92], [5.98, 10.94, 38.92], [5.99, 4.22, 38.92], [7.76, 6.71, 38.91], [5.95, 1.63, 37.52], [3.75, 3.35, 37.48], [0.15, 3.3, 37.47], [0.11, 7.51, 37.16], [4.19, 7.43, 37.1], [5.97, 7.24, 36.74], [0.31, 5.77, 36.35], [3.49, 5.77, 36.35], [5.97, 4.32, 35.97], [4.2, 4.1, 35.62], [0.12, 4.01, 35.55], [0.14, 8.24, 35.23], [3.75, 8.19, 35.22], [5.95, 9.93, 35.18], [7.79, 4.84, 33.84], [5.99, 0.57, 33.88], [5.98, 7.24, 33.88], [4.21, 4.82, 33.83], [6.04, 10.13, 32.31], [8.06, 8.17, 32.39], [3.7, 8.21, 32.35], [3.77, 4.11, 31.98], [7.8, 4.19, 31.93], [6.01, 4.3, 31.85], [3.71, 5.85, 31.32], [0.42, 5.85, 31.35], [6.07, 7.23, 30.45], [7.87, 7.52, 30.61], [3.72, 7.6, 30.53], [3.91, 3.41, 30.17], [0.1, 3.44, 30.16], [6.05, 1.54, 30.03], [0.06, 0.45, 49.12], [2.0, 4.99, 48.66], [2.05, 10.85, 48.65], [3.83, 0.53, 49.18], [1.92, 7.59, 47.76], [7.89, 9.42, 47.81], [4.15, 9.36, 47.79], [4.11, 1.42, 47.59], [0.09, 1.34, 47.51], [1.92, 1.14, 47.19], [4.26, 11.79, 46.65], [7.6, 11.8, 46.57], [1.93, 10.29, 46.12], [0.12, 10.09, 45.81], [4.13, 10.05, 45.77], [4.11, 2.14, 45.51], [7.83, 2.11, 45.49], [1.91, 3.86, 45.5], [3.7, 10.89, 44.04], [1.96, 6.66, 44.04], [1.95, 1.24, 44.04], [0.19, 10.89, 44.04], [2.0, 3.83, 42.65], [4.2, 2.11, 42.6], [7.8, 2.17, 42.59], [7.83, 10.09, 42.28], [3.75, 10.17, 42.22], [1.97, 10.36, 41.86], [7.63, 11.84, 41.48], [4.46, 11.83, 41.48], [1.97, 1.14, 41.09], [3.74, 1.37, 40.74], [7.82, 1.45, 40.67], [7.8, 9.36, 40.36], [4.2, 9.41, 40.35], [2.0, 7.67, 40.3], [0.2, 0.64, 38.92], [1.94, 4.87, 38.92], [1.94, 10.3, 38.92], [3.71, 0.64, 38.91], [1.9, 7.7, 37.52], [7.8, 9.42, 37.48], [4.19, 9.37, 37.47], [4.16, 1.44, 37.16], [0.14, 1.36, 37.1], [1.92, 1.17, 36.74], [4.36, 11.84, 36.35], [7.53, 11.84, 36.35], [1.93, 10.39, 35.97], [0.16, 10.17, 35.62], [4.17, 10.08, 35.55], [4.19, 2.17, 35.23], [7.79, 2.12, 35.22], [1.9, 3.86, 35.18], [3.77, 10.91, 33.79], [1.92, 6.64, 33.85], [1.94, 1.21, 33.86], [0.16, 10.9, 33.8], [2.0, 3.88, 32.37], [4.05, 2.04, 32.32], [7.79, 2.13, 32.31], [7.83, 10.22, 31.93], [3.76, 10.27, 31.9], [1.97, 10.34, 31.79], [7.92, 11.91, 31.12], [4.3, 11.87, 31.06], [2.02, 1.3, 30.31], [3.82, 1.52, 30.5], [7.8, 1.59, 30.48], [7.89, 9.36, 30.18], [4.27, 9.36, 30.19], [1.98, 7.64, 29.98]], "relaxed_positions_A": [[2.02, 0.0, 6.82], [0.0, 2.02, 8.45], [0.0, 0.0, 9.69], [2.03, 2.02, 9.68], [2.02, 0.0, 10.93], [0.0, 2.02, 12.46], [2.02, 0.0, 14.57], [0.0, 2.02, 16.09], [0.0, 0.0, 17.27], [2.02, 2.02, 17.27], [2.02, 0.0, 18.45], [0.0, 2.02, 19.96], [2.02, 0.0, 22.07], [8.09, 2.05, 23.59], [-0.0, 0.01, 24.7], [2.02, 2.06, 24.78], [2.02, 12.11, 25.88], [0.03, 1.88, 27.49], [2.02, 4.05, 6.82], [0.0, 6.07, 8.45], [0.0, 4.05, 9.69], [2.03, 6.07, 9.68], [2.02, 4.05, 10.93], [0.0, 6.07, 12.46], [2.02, 4.05, 14.57], [0.0, 6.07, 16.09], [0.0, 4.05, 17.27], [2.02, 6.07, 17.27], [2.02, 4.05, 18.45], [0.0, 6.07, 19.96], [2.02, 4.05, 22.07], [8.1, 6.07, 23.64], [-0.0, 4.06, 24.85], [2.02, 6.07, 24.85], [2.02, 4.04, 26.01], [8.06, 6.16, 27.68], [2.02, 8.1, 6.82], [0.0, 10.12, 8.45], [0.0, 8.1, 9.69], [2.03, 10.12, 9.68], [2.02, 8.1, 10.93], [0.0, 10.12, 12.46], [2.02, 8.09, 14.57], [0.0, 10.12, 16.09], [0.0, 8.09, 17.27], [2.02, 10.12, 17.27], [2.02, 8.09, 18.45], [0.0, 10.12, 19.96], [2.02, 8.09, 22.07], [8.09, 10.11, 23.55], [0.0, 8.09, 24.79], [2.02, 10.1, 24.71], [2.02, 8.13, 25.98], [0.01, 10.21, 27.4], [6.07, 0.0, 6.82], [4.05, 2.02, 8.45], [4.05, 0.0, 9.69], [6.07, 2.02, 9.68], [6.07, 0.0, 10.93], [4.05, 2.02, 12.46], [6.07, 0.0, 14.57], [4.05, 2.02, 16.09], [4.05, 0.0, 17.27], [6.07, 2.02, 17.27], [6.07, 0.0, 18.45], [4.05, 2.02, 19.96], [6.07, 0.0, 22.07], [4.05, 2.05, 23.59], [4.05, 0.01, 24.7], [6.07, 2.06, 24.79], [6.07, 12.11, 25.89], [4.02, 1.88, 27.49], [6.07, 4.05, 6.82], [4.05, 6.07, 8.45], [4.05, 4.05, 9.69], [6.07, 6.07, 9.68], [6.07, 4.05, 10.93], [4.05, 6.07, 12.46], [6.07, 4.05, 14.57], [4.05, 6.07, 16.09], [4.05, 4.05, 17.27], [6.07, 6.07, 17.27], [6.07, 4.05, 18.45], [4.05, 6.07, 19.96], [6.07, 4.05, 22.07], [4.04, 6.07, 23.64], [4.05, 4.06, 24.86], [6.07, 6.07, 24.83], [6.07, 4.05, 26.01], [4.08, 6.18, 27.69], [6.07, 8.1, 6.82], [4.05, 10.12, 8.45], [4.05, 8.1, 9.69], [6.07, 10.12, 9.68], [6.07, 8.1, 10.93], [4.05, 10.12, 12.46], [6.07, 8.09, 14.57], [4.05, 10.12, 16.09], [4.05, 8.09, 17.27], [6.07, 10.12, 17.27], [6.07, 8.09, 18.45], [4.05, 10.12, 19.96], [6.07, 8.09, 22.07], [4.05, 10.1, 23.55], [4.04, 8.08, 24.79], [6.07, 10.1, 24.72], [6.07, 8.13, 25.96], [4.04, 10.21, 27.4], [4.1, 6.5, 49.12], [6.04, 11.04, 48.66], [6.09, 4.76, 48.65], [7.87, 6.58, 49.18], [5.96, 1.5, 47.76], [3.83, 3.32, 47.81], [0.09, 3.26, 47.79], [0.06, 7.46, 47.59], [4.13, 7.39, 47.51], [5.96, 7.18, 47.19], [0.21, 5.69, 46.65], [3.55, 5.7, 46.57], [5.97, 4.19, 46.12], [4.16, 4.0, 45.81], [0.08, 3.95, 45.77], [0.06, 8.18, 45.51], [3.78, 8.16, 45.49], [5.95, 9.91, 45.51], [7.74, 4.8, 44.05], [6.0, 0.56, 44.04], [5.99, 7.28, 44.04], [4.23, 4.79, 44.04], [6.04, 9.88, 42.65], [0.14, 8.16, 42.61], [3.74, 8.21, 42.59], [3.78, 3.99, 42.29], [7.79, 4.08, 42.22], [6.01, 4.27, 41.86], [3.58, 5.74, 41.48], [0.41, 5.74, 41.48], [6.02, 7.19, 41.1], [7.79, 7.41, 40.74], [3.77, 7.5, 40.67], [3.75, 3.27, 40.36], [0.15, 3.32, 40.35], [6.04, 1.58, 40.31], [4.24, 6.68, 38.92], [5.98, 10.92, 38.92], [5.98, 4.2, 38.92], [7.75, 6.69, 38.92], [5.94, 1.6, 37.52], [3.74, 3.32, 37.48], [0.14, 3.27, 37.47], [0.11, 7.49, 37.16], [4.18, 7.4, 37.1], [5.96, 7.22, 36.74], [0.31, 5.74, 36.36], [3.48, 5.74, 36.35], [5.97, 4.29, 35.97], [4.2, 4.07, 35.62], [0.12, 3.98, 35.55], [0.14, 8.22, 35.24], [3.74, 8.17, 35.23], [5.94, 9.9, 35.18], [7.78, 4.81, 33.84], [5.99, 0.54, 33.88], [5.98, 7.22, 33.87], [4.2, 4.79, 33.83], [6.04, 10.11, 32.31], [8.06, 8.17, 32.38], [3.72, 8.21, 32.33], [3.76, 4.1, 31.98], [7.79, 4.19, 31.93], [6.0, 4.31, 31.84], [3.73, 5.86, 31.34], [0.41, 5.86, 31.36], [6.1, 7.23, 30.39], [7.9, 7.52, 30.58], [3.75, 7.59, 30.5], [3.91, 3.4, 30.18], [0.1, 3.42, 30.17], [6.06, 1.51, 30.0], [0.05, 0.43, 49.12], [1.99, 4.97, 48.66], [2.05, 10.83, 48.65], [3.82, 0.51, 49.18], [1.92, 7.57, 47.76], [7.88, 9.4, 47.81], [4.14, 9.33, 47.79], [4.11, 1.39, 47.59], [0.08, 1.32, 47.51], [1.92, 1.11, 47.19], [4.25, 11.76, 46.65], [7.6, 11.77, 46.57], [1.93, 10.26, 46.12], [0.11, 10.07, 45.81], [4.13, 10.02, 45.77], [4.1, 2.11, 45.51], [7.82, 2.09, 45.49], [1.9, 3.84, 45.51], [3.69, 10.87, 44.05], [1.95, 6.63, 44.04], [1.95, 1.21, 44.04], [0.18, 10.86, 44.04], [1.99, 3.81, 42.65], [4.19, 2.09, 42.61], [7.79, 2.14, 42.59], [7.82, 10.06, 42.29], [3.74, 10.15, 42.22], [1.97, 10.34, 41.86], [7.63, 11.81, 41.48], [4.45, 11.81, 41.48], [1.97, 1.12, 41.1], [3.74, 1.34, 40.74], [7.82, 1.42, 40.67], [7.8, 9.34, 40.36], [4.19, 9.39, 40.35], [1.99, 7.65, 40.31], [0.19, 0.61, 38.92], [1.93, 4.85, 38.92], [1.94, 10.27, 38.92], [3.7, 0.62, 38.92], [1.89, 7.67, 37.52], [7.79, 9.39, 37.48], [4.19, 9.34, 37.47], [4.15, 1.42, 37.16], [0.14, 1.33, 37.1], [1.92, 1.15, 36.74], [4.35, 11.81, 36.36], [7.53, 11.81, 36.35], [1.92, 10.36, 35.97], [0.15, 10.14, 35.62], [4.16, 10.05, 35.55], [4.19, 2.15, 35.24], [7.79, 2.1, 35.23], [1.89, 3.83, 35.18], [3.76, 10.89, 33.8], [1.93, 6.62, 33.86], [1.94, 1.19, 33.86], [0.15, 10.88, 33.81], [1.99, 3.88, 32.37], [4.05, 2.05, 32.32], [7.77, 2.13, 32.31], [7.83, 10.21, 31.94], [3.75, 10.24, 31.9], [1.96, 10.32, 31.8], [7.93, 11.92, 31.16], [4.31, 11.88, 31.11], [2.04, 1.28, 30.28], [3.85, 1.51, 30.5], [7.82, 1.58, 30.48], [7.92, 9.36, 30.17], [4.23, 9.37, 30.18], [2.0, 7.6, 29.95]], "largest_force_eV_per_A": 0.077}, "notes_on_the_results": {"warnings": ["The slab of BaNb₂O₆ carries a field, by which its levels are put 0.17 eV higher at the interface than in its middle. The values are less sure for that.", "In the slab of BaNb₂O₆, the elements' potentials have shifted from the bulk's by amounts that differ by 0.27 eV, and their mean places its edges."]}, "run_times": ["structure search with the learned potential PET-MAD and D3 (252 atoms): 668 s on 16 vCPUs (Intel Xeon).", "r²SCAN+rVV10 potentials and edges of a bulk crystal in our DFT code, 2 runs (6 to 36 atoms): 9 to 14 s each on 16 vCPUs (AMD EPYC).", "HSE06 band edges of a bulk crystal in our DFT code (6 atoms): 27 s on 16 vCPUs (AMD EPYC).", "HSE06 band edges of a bulk crystal in our DFT code (36 atoms): 18 s on 60 vCPUs (AMD EPYC).", "r²SCAN+rVV10 relaxation of a slab in our DFT code, 7 runs (108 to 252 atoms): 107 to 2,157 s each on 16 vCPUs (Intel Xeon).", "r²SCAN+rVV10 single point of a slab in our DFT code, 3 runs (252 atoms): 197 to 983 s each on 60 vCPUs (AMD EPYC, Intel Xeon).", "r²SCAN+rVV10 single point of a slab in our DFT code, 4 runs (108 to 144 atoms): 32 to 219 s each on 16 vCPUs (Intel Xeon)."]}